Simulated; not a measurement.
{"formula": "CaFeIrC2", "space_group": "Cm", "property": "Bader charges", "method": {"name": "r²SCAN, with Bader's analysis of the density", "program": "our DFT code", "known_error": "In our tests on over 100 crystals, our DFT code's and VASP's mean charges of an element differed by 0.01 e in the median, and by about 0.3 e at most, in perchlorates, where our DFT code's match a calculation with all the electrons."}, "notes": ["A Bader charge is not an oxidation state: in a salt it's usually smaller, and in an alloy it also counts how the atoms share the space.", "Our own script averages the atoms' charges, and gives any maximum of the density on a bond between two like atoms of a non-metal or metalloid to those atoms.", "Electrons between the atoms, as in an electride, count as an atom's unless the density has a maximum there.", "The values leave out spin–orbit coupling.", "The remaining notes are on the crystal's structure and ground state.", "r²SCAN can give a metal moments that are too large, or that the real one lacks, and can choose the wrong order."], "caution": "The crystal's structure or ground state is in some doubt; see the notes after the results.", "values": {"mean_charges_e": {"Ca": 1.44, "Fe": 0.61, "Ir": -0.02, "C": -1.02}, "mean_basin_volumes_Å3": {"Ca": 13.4, "Fe": 10.4, "Ir": 17.4, "C": 13.1}}, "structure": {"cell": {"a": 10.788, "b": 3.521, "c": 3.713, "beta": 107.14}, "sites": [["Ca", "2a", 0, 0, 0], ["Fe", "2a", 0.2337, 0, 0.7317], ["Ir", "2a", 0.7583, 0, 0.2496], ["C", "2a", 0.3446, 0, 0.2301], ["C", "2a", 0.6631, 0, 0.6421]], "relaxed_in": "r²SCAN", "starting_structure": "a guess, made by putting other elements into a structure that a learned potential had relaxed, and scaling its cell"}, "ground_state": {"method": "r²SCAN", "program": "our DFT code", "energy_above_hull_meV_per_atom": 395, "magnetic_order": "antiferromagnetic"}, "notes_on_the_results": {"notes": ["The remaining notes are on the crystal's structure and ground state.", "The crystal's relaxation began in space group I-4m2 with 5 atoms in the primitive cell, and didn't keep that symmetry.", "Against the structure on which the magnetic orders were first compared, the lowest one's relaxation strains the crystal by up to 4.1% and shifts atoms by up to 0.31 Å."]}, "run_times": {"this_property": ["Our DFT code, r²SCAN single point with Bader charges (10 atoms, 800 k-points, spin-polarised): 55 s on 16 vCPUs (AMD EPYC)."]}}